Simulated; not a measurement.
{"property": "structure and energy of a dislocation's core", "host": "GaP", "host_structure": "zinc-blende", "dislocation": "Lomer edge dislocation", "burgers_vector": "1/2⟨110⟩, 3.86 Å long", "line": "⟨110⟩", "glide_plane": "{001}", "form": "a bonding that a classical potential proposed, split or spread over 6 Å", "series": "The Lomer edge dislocation by host and by form, and the dislocations of GaP.", "cell": "A periodic cell of 280 atoms, 7.7 Å long along the line, has two straight dislocations of opposite sign. Each lies 15 Å from the nearest other, and the cell was strained to cancel its mean stress, except along the line. The two cores are chemically unlike, and can carry opposite charges, which shifts each one's electrostatic potential.", "method": "Plane-wave PAW DFT, at 0 K, with no vibrations or spin–orbit coupling. Every run has a cutoff of 330 eV (the middle of its fade, and below the program's default for many elements) and Gaussian smearing of 0.01 eV. r²SCAN relaxed the structures, at its own lattice. The values in HSE06 and a dielectric-dependent r²SCAN hybrid (10.7% exact exchange, which is 1/ε∞ in r²SCAN) are single points on those. Each supercell's energy follows the DFT code's search for lower electronic states, magnetic ones included. Forces are under 0.005 eV/Å on a 1×1×2 k-mesh that is shifted by a quarter step. The final energies and bands are on Γ-centred meshes, of 1×1×6 in r²SCAN, and 1×1×4 in HSE06 and the dielectric-dependent r²SCAN hybrid.", "search": "Classical potentials, fitted to other crystals of this sort or to this one, relaxed 2848 starts from elasticity, some after heating. DFT relaxed 3 of their low or well-known forms. The learned potential PET-MAD then relaxed 320 random leaps from the lowest, and DFT relaxed 1 of its other forms. Only neutral, stoichiometric cells of this period were tried.", "definition": "Energies are for each Å of one dislocation, as the mean of the two. The excess is over the same atoms in the perfect crystal, and depends on this cell. The core's energy is that less the array's anisotropic elastic energy, such that a lone dipole of width d along x has 2 E_core + 2 K ln(d/b). So it depends on the choice of b as the core's radius. The excess volume is the cell's over the crystal's for the same atoms, at the crystal's length along the line. Forms are compared by the core's energy, with r²SCAN's elastic energies in every method.", "known_errors": "This kind of calculation missed its check against measurements. Only 4 of 11 HSE06 level depths were within a factor of 1.5 (median error 61%), and those of partials in CdTe, ZnSe and GaN, which charge each other in these cells, were 680–850% too deep. r²SCAN matched 9 of 11 imaged forms, no better than guessing, missing AlN's edge and GaN's mixed core. Two spacings in CdTe were 1% and 11% too wide. Energies and bond lengths are unchecked. For the lowest forms of 12 partials and Lomer dislocations, a cell with 1.8 times the atoms changed the core's energy by 0.005 eV/Å (2%) on average, and the array's HSE06 gap by 0.05 eV (5%). Split and metallic cores can change several times as much. In 19 random cases, twice as many leaps from another seed found a lower form twice, by up to 0.015 eV/Å (4%), and once missed the first search's, by 0.07 eV/Å (12%). In 58 tests of r²SCAN, PBEsol and RPBE on small cells, these settings gave forces within 0.5% of those at 600 eV with the default cores.", "doubts": ["Some of these results are doubtful; see the notes after them."], "excess_energy_eV_per_ang": {"r²SCAN": 1.38, "HSE06": 1.377, "dielectric-dependent r²SCAN hybrid": 1.424}, "in_r²SCAN": {"core_energy_eV_per_ang": 0.541, "elastic_energy_eV_per_ang": 0.839, "prefactor_K_eV_per_ang": 0.595, "excess_volume_ang3_per_ang": 3.4, "crystal": {"lattice_ang": {"a": 5.452}, "stiffness_GPa": {"C11": 142, "C12": 61, "C44": 73}}}, "forms": {"energy_over_r²SCAN's_lowest_form_eV_per_ang": {"5/7 ring (rings as seen along the line)": {"r²SCAN": 0.0, "HSE06": 0.0, "dielectric-dependent r²SCAN hybrid": 0.0}, "another bonding, which relaxed from the start '6/8 ring' (rings as seen along the line)": {"r²SCAN": 0.305, "HSE06": 0.324, "dielectric-dependent r²SCAN hybrid": 0.326}}, "caution": "Some of these results are doubtful; see the notes after them.", "notes_on_the_results": {"caution": ["The forms' two cores ended from 19 to 24 Å apart along x. The elastic term makes up for that only roughly: one 60° core of Si differed by 0.06 eV/Å (18%) between 17 and 21 Å."]}}, "Kohn_Sham_levels": {"about": "In eV above the perfect crystal's valence edge, as the potential at the atoms farthest from the cores places it, and at the mesh's k-points. Each lowest_empty_level includes any fall that r²SCAN finds on a mesh with 3×3 points across the line, which catches valleys away from Γ. They include the shifts from the array's strain. Where has_gap is false, bands overlap or are partly filled. bands has up to four filled and four empty ones that reach into the gap (in a magnetic cell each is one spin's), each as its lowest and highest level, its filling, and at its end nearest mid-gap its shares within 2.3 bonds of the first core and the second core (where an even spread gives 0.11).", "r²SCAN": {"crystal's_gap": 1.85, "highest_filled_level": 0.62, "lowest_empty_level": 0.92, "has_gap": true}, "HSE06": {"crystal's_gap": 2.23, "highest_filled_level": 0.7, "lowest_empty_level": 1.33, "has_gap": true, "bands": [[0.06, 0.15, 1.0, 0.0, 0.56], [0.08, 0.21, 1.0, 0.02, 0.51], [0.22, 0.35, 1.0, 0.04, 0.43], [0.63, 0.7, 1.0, 0.01, 0.8], [1.34, 1.58, 0.0, 0.8, 0.0], [1.51, 1.73, 0.0, 0.66, 0.01], [1.69, 1.75, 0.0, 0.69, 0.01], [1.76, 2.29, 0.0, 0.46, 0.03]]}, "dielectric-dependent r²SCAN hybrid": {"crystal's_gap": 2.35, "highest_filled_level": 0.68, "lowest_empty_level": 1.4, "has_gap": true}}, "structure_in_r²SCAN": {"about": "z is along the line, and y normal to {001}. The atoms nearest to a core are given as element, x, y and z in Å from its middle, and Löwdin charge in e (less the cell's mean). Atoms count as bonded within 1.2 times the crystal's bond, and like ones that share no unlike neighbour within 1.22 times their covalent radii's sum and 1.4 bonds (1.5 if both lack a neighbour).", "cell_ang": [[19.71, -19.39, -1.9], [18.58, 19.39, 1.92], [0.0, 0.0, 7.71]], "first core": {"period_ang": 7.71, "in_7.71_ang_of_line": {"rings_of_3_4_5_or_7_atoms": {"5": 6, "7": 6}, "atoms_without_their_four_usual_neighbours": {"Ga bonded to 1 Ga and 3 P": 2, "Ga bonded to 2 Ga and 1 P": 2, "P bonded to 3 Ga and 1 P": 4}}, "shortest_and_longest_bonds_ang": {"Ga–P": [2.26, 2.61], "Ga–Ga": [2.36, 2.46], "P–P": [2.3, 2.32]}, "least_and_greatest_bond_angle_deg": [91, 144], "least_and_greatest_Voronoi_volume_percent_over_the_crystal's": [-10.1, 28.1], "electron's_potential_energy_around_it_over_the_far_atoms'_eV": -0.3, "atoms": ["Ga 0.54 -0.29 4.56 0.06", "Ga 0.55 -0.28 7.01 0.06", "P -1.56 0.25 7.70 -0.09", "P -1.57 0.24 3.87 -0.09", "Ga -1.71 1.48 1.93 0.11", "Ga -1.92 1.51 5.79 0.13", "Ga 2.24 -1.74 3.79 -0.01", "Ga 2.24 -1.74 0.07 -0.01", "P 0.13 2.86 5.79 -0.04", "P 0.15 2.93 1.93 -0.02", "Ga -2.90 -1.66 0.00 0.12", "Ga -2.91 -1.66 3.86 0.12", "P 2.44 2.74 1.93 -0.02", "P 2.45 2.74 5.79 -0.02", "P 2.00 -3.12 5.79 -0.10", "P 1.98 -3.16 1.93 -0.08", "P -2.39 -3.00 5.79 -0.13", "P -2.40 -2.99 1.93 -0.12", "Ga -0.37 4.19 7.70 0.08", "Ga -0.37 4.19 3.87 0.08", "P 4.20 -0.36 3.85 -0.09", "P 4.20 -0.35 0.01 -0.09", "Ga -0.15 -4.35 5.78 0.13", "Ga -0.19 -4.35 1.93 0.14", "Ga 4.25 1.01 5.79 0.12", "Ga 4.26 1.02 1.93 0.13"]}, "second core": {"period_ang": 7.71, "in_7.71_ang_of_line": {"rings_of_3_4_5_or_7_atoms": {"5": 6, "7": 6}, "atoms_without_their_four_usual_neighbours": {"Ga bonded to 1 Ga and 3 P": 4, "P bonded to 1 Ga and 2 P": 2, "P bonded to 3 Ga and 1 P": 2}}, "shortest_and_longest_bonds_ang": {"Ga–P": [2.27, 2.56], "Ga–Ga": [2.46, 2.47], "P–P": [2.18, 2.24]}, "least_and_greatest_bond_angle_deg": [80, 142], "least_and_greatest_Voronoi_volume_percent_over_the_crystal's": [-10.1, 14.7], "atoms": ["P -0.48 -0.28 6.65 0.02", "P 0.10 0.61 0.92 -0.04", "Ga 1.78 -0.47 5.88 0.08", "Ga 1.90 -0.54 1.90 0.08", "P -1.75 1.33 1.82 0.01", "P -1.74 1.35 5.83 -0.02", "P 2.10 -1.69 3.91 -0.08", "P 2.28 -1.84 0.02 -0.09", "Ga -1.36 2.66 3.82 0.11", "Ga 0.34 -3.19 3.90 0.00", "Ga 0.40 -3.22 0.07 -0.01", "Ga -1.58 2.86 7.69 0.11", "P 3.28 1.30 5.83 -0.11", "P 3.37 1.27 1.96 -0.12", "Ga -2.07 -3.05 0.05 0.01", "Ga -2.11 -3.04 3.89 -0.01", "Ga -3.76 -0.09 1.93 0.09", "Ga -3.77 -0.03 5.80 0.11", "Ga 2.84 2.63 0.05 0.12", "Ga 2.92 2.62 3.88 0.12", "P 0.73 3.92 3.84 -0.12", "P 0.65 3.96 7.69 -0.10", "P -3.85 -1.45 0.00 -0.08", "P -3.87 -1.43 3.88 -0.08"]}}, "notes_on_the_results": {"doubts": ["A core is split or spread over 6 Å, so its parts lie nearer to the other dislocation than its middle does, and its energy depends on this cell more than a compact one's.", "So whatever happens over about 5 Å from a core may owe more to the cell than to a lone dislocation."]}, "run_times": ["r²SCAN relaxations of a clean dipole's atoms and cell, in the DFT code, 2 runs (280 atoms): 850 to 1,162 s each on 16 vCPUs (AMD EPYC).", "r²SCAN band edges of a clean dipole, in the DFT code, 2 runs (280 atoms): 75 to 100 s each on 16 vCPUs (AMD EPYC).", "r²SCAN band edges of a clean dipole, in the DFT code (280 atoms): 32 s on one H200.", "r²SCAN single point of a clean dipole, with a search for lower electronic states, in the DFT code (280 atoms): 26 s on one H200.", "HSE06 single point of a clean dipole, with a search for lower electronic states, in the DFT code (280 atoms): 44 s on one H200.", "dielectric-dependent r²SCAN hybrid single point of a clean dipole, with a search for lower electronic states, in the DFT code (280 atoms): 57 s on one H200.", "a search for other forms of the cores, with the learned potential PET-MAD, 2 runs (280 atoms): 344 to 512 s each on 16 vCPUs (AMD EPYC, Intel Xeon).", "r²SCAN single point of the perfect supercell, with a search for lower electronic states, in the DFT code (280 atoms): 17 s on one H200.", "HSE06 single point of the perfect supercell, with a search for lower electronic states, in the DFT code (280 atoms): 34 s on one H200.", "dielectric-dependent r²SCAN hybrid single point of the perfect supercell, with a search for lower electronic states, in the DFT code (280 atoms): 46 s on one H200."]}